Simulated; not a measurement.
{"formula": "La5Au3Al17", "space_group": "I4mm", "property": "Bader charges", "method": {"name": "r²SCAN, with Bader's analysis of the density", "program": "our DFT code", "known_error": "In our tests on over 100 crystals, our DFT code's and VASP's mean charges of an element differed by 0.01 e in the median, and by about 0.3 e at most, in perchlorates, where our DFT code's match a calculation with all the electrons."}, "notes": ["Sites are numbered by element in the order of the structure's list, and are given only where an element's atoms differ by 0.05 e or more.", "A Bader charge is not an oxidation state: in a salt it's usually smaller, and in an alloy it also counts how the atoms share the space.", "Our own script averages the atoms' charges, and gives any maximum of the density on a bond between two like atoms of a non-metal or metalloid to those atoms.", "Electrons between the atoms, as in an electride, count as an atom's unless the density has a maximum there.", "The values leave out spin–orbit coupling."], "structure": {"cell": {"a": 4.389, "c": 54.507}, "sites": [["La", "2a", 0, 0, 0], ["La", "2a", 0, 0, 0.1965], ["La", "2a", 0, 0, 0.3978], ["La", "2a", 0, 0, 0.5984], ["La", "2a", 0, 0, 0.7957], ["Au", "2a", 0, 0, 0.1246], ["Au", "2a", 0, 0, 0.3236], ["Au", "2a", 0, 0, 0.7242], ["Al", "2a", 0, 0, 0.0788], ["Al", "2a", 0, 0, 0.2776], ["Al", "2a", 0, 0, 0.4767], ["Al", "2a", 0, 0, 0.5236], ["Al", "2a", 0, 0, 0.6783], ["Al", "2a", 0, 0, 0.8759], ["Al", "2a", 0, 0, 0.9226], ["Al", "4b", 0, 0.5, 0.0504], ["Al", "4b", 0, 0.5, 0.1489], ["Al", "4b", 0, 0.5, 0.2482], ["Al", "4b", 0, 0.5, 0.3476], ["Al", "4b", 0, 0.5, 0.4496]], "relaxed_in": "r²SCAN", "starting_structure": "a guess, made by putting other elements into another crystal's structure, and relaxing or resizing it with learned potentials"}, "values": {"mean_charges_e": {"La": 1.41, "Au": -3.11, "Al": 0.13}, "charges_of_unlike_sites_e": {"La1": 1.35, "La2": 1.45, "La3": 1.36, "La4": 1.45, "La5": 1.45, "Au1": -3.13, "Au2": -3.07, "Au3": -3.12, "Al1": 0.22, "Al2": -0.06, "Al3": -0.66, "Al4": -0.63, "Al5": -0.01, "Al6": -0.62, "Al7": -0.82, "Al8": -0.2, "Al9": 0.82, "Al10": 0.85, "Al11": 0.99, "Al12": -0.06}, "mean_basin_volumes_Å3": {"La": 23.3, "Au": 35.5, "Al": 17.8}}, "ground_state": {"method": "r²SCAN", "program": "our DFT code", "energy_above_hull_meV_per_atom": 1, "magnetic_order": "none"}, "run_times": {"this_property": ["Our DFT code, r²SCAN single point with Bader charges (25 atoms, 169 k-points): 31 s on 16 vCPUs (AMD EPYC)."]}}